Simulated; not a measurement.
{"formula": "AgNb3O8", "space_group": "P2_1/c", "property": "effective masses", "method": {"name": "r²SCAN without spin–orbit coupling or phonons, as the bare bands' conductivity masses, averaged over each edge's carriers at 300 K", "program": "The DFT code and BoltzTraP2 26.3.1"}, "notes": ["A carrier's mass is the harmonic mean over directions.", "The distance to the next band is the least at one k-point, among the states within 0.1 eV of the edge.", "Values are capped at 50 mₑ. A heavier mass is only rough, and the interpolation's noise can make it far too light.", "Coordinates of k are in the reciprocal axes of the conventional cell.", "The remaining notes are on the crystal's structure and ground state.", "r²SCAN puts Cu's and Ag's filled d levels too high, so such a compound's gap is typically 0.8 to 1.5 eV too narrow, and can close."], "caution": "Some of these results are doubtful; see the notes after them.", "structure": {"cell": {"a": 7.731, "b": 5.173, "c": 15.772, "beta": 107.23}, "sites": [["Ag", "4e", 0.2243, 0.238, 0.0753], ["Nb", "4e", 0.0126, 0.7326, 0.1676], ["Nb", "4e", 0.2605, 0.7383, 0.4203], ["Nb", "4e", 0.496, 0.2335, 0.3312], ["O", "4e", 0.0266, 0.5383, 0.4013], ["O", "4e", 0.0756, 0.591, 0.7807], ["O", "4e", 0.1442, 0.0435, 0.4409], ["O", "4e", 0.2336, 0.6366, 0.158], ["O", "4e", 0.2908, 0.0842, 0.843], ["O", "4e", 0.3667, 0.6392, 0.5352], ["O", "4e", 0.4272, 0.0665, 0.2225], ["O", "4e", 0.452, 0.5775, 0.8916]], "relaxed_in": "r²SCAN", "starting_structure": "a guess, made by putting other elements into another crystal's structure, and relaxing or resizing it with learned potentials"}, "values": {"electron_mass_mₑ": 4.7, "electron_masses_by_direction_mₑ": {"at 4° from c": 3.8, "at 4° from the normal to the bc plane": 5.3, "along b": 5.5}, "electron_density_of_states_mass_mₑ": 11, "effective_density_of_conduction_states_at_300_K_per_cm3": 8.7e+20, "conduction_bottom_at": "near k = (0.37, 0.17, −0.28)", "distance_to_the_next_conduction_band_eV": 0.0, "hole_mass_mₑ": 6.8, "hole_masses_by_direction_mₑ": {"along a": 3.9, "along b": 5.7, "normal to the ab plane": "over 50"}, "hole_density_of_states_mass_mₑ": 7.9, "effective_density_of_valence_states_at_300_K_per_cm3": 5.6e+20, "valence_top_at": "zone-boundary point k = (0.5, 0.5, −0.5)", "distance_to_the_next_valence_band_eV": 0.0}, "ground_state": {"method": "r²SCAN", "program": "dft", "energy_above_hull_meV_per_atom": 0, "magnetic_order": "none"}, "notes_on_the_results": {"notes": ["Holes, whose edge lies at the zone-boundary point k = (0.5, 0.5, −0.5): 3.90 mₑ along a, 5.71 along b and 100 normal to the ab plane, with a harmonic mean of 6.79. Their density-of-states mass, with all bands and valleys, is 7.94 mₑ. Two bands meet at the edge, to within 5 meV."], "on_the_method": {"known_error": "We have no test on bands as narrow as its electrons' and holes', whose masses depend strongly on the functional, and whose real carriers often hop as small polarons."}}, "run_times": {"this_property": ["r²SCAN single point with band energies, 6 runs (48 atoms, 18 k-points): from 5 s (bands at 2 k-points) to 2.3 min (bands at 320 k-points) on 16 vCPUs, summing to 7.1 min.", "BoltzTraP2, band interpolation and Boltzmann transport (48 atoms, 16 bands, 490 irreducible k-points): 4 s on 4 vCPUs (AMD EPYC).", "Together these used 1.9 vCPU-hours."]}}